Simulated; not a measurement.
{"formula": "CaPtGa3", "space_group": "Cmcm", "property": "plasma frequency and Fermi velocity", "method": {"name": "r²SCAN", "program": "The DFT code and BoltzTraP2 26.3.1", "known_error": "In our tests on 28 metals, its plasma frequencies missed the measured ones by 13% in the median and were mostly too high, most of all in the magnets Fe and FeSn, at 1.7 and 2.6 times the measured."}, "notes": ["BoltzTraP2 interpolated the bands from 1184 irreducible k-points. The sums over the Fermi surface are at 300 K, without spin–orbit coupling. The plasma frequency is Drude's, unscreened. All electrons are taken to have one mean free path λ, which isn't calculated. Correlations that make electrons heavier are left out."], "caution": "The crystal's structure or ground state is in some doubt; see the notes after the results.", "structure": {"cell": {"a": 6.267, "b": 10.354, "c": 5.869}, "sites": [["Ca", "4c", 0, 0.2342, 0.25], ["Pt", "4c", 0, 0.8949, 0.25], ["Ga", "4c", 0, 0.6602, 0.25], ["Ga", "8e", 0.2778, 0, 0]], "relaxed_in": "r²SCAN", "starting_structure": "a guess, made by putting other elements into another crystal's structure, and relaxing or resizing it with learned potentials"}, "values": {"plasma_frequency_eV": 4.23, "rms_fermi_velocity_1e5_m_per_s": 7.3, "resistivity_times_mean_free_path_1e-16_ohm_m2": 21.0, "lowest_plasma_frequency_eV": 3.86, "highest_plasma_frequency_eV": 4.44, "resistivity_times_mean_free_path_along_best_axis_1e-16_ohm_m2": 19.3, "resistivity_times_mean_free_path_along_worst_axis_1e-16_ohm_m2": 24.4}, "ground_state": {"method": "r²SCAN", "program": "dft", "energy_above_hull_meV_per_atom": 0, "magnetic_order": "none"}, "notes_on_the_results": {"notes": ["The plasma frequency is 4.44 eV along c, 4.37 along a and 3.86 along b, with a root mean square of 4.23. On their own k-mesh, these sums have 0.25 states per eV and atom at the Fermi level.", "The resistivity times λ is 19.3 × 10⁻¹⁶ Ω m² along a, 20.1 along c and 24.4 along b, with a harmonic mean of 21.0.", "The remaining notes are on the crystal's structure and ground state.", "Learned potentials relaxed some other structures of this formula and put them higher, and DFT didn't calculate them, so one may still be lower."]}, "run_times": {"this_property": ["r²SCAN single point with band energies, 7 runs (10 atoms, 240 k-points): from 9 s (bands at 80 k-points) to 29 s (bands at 1,184 k-points) on 16 vCPUs, summing to 2.1 min.", "BoltzTraP2, band interpolation and Boltzmann transport, 4 runs (10 atoms, 6 bands): from 7 s (80 irreducible k-points) to 16 s (1,184 irreducible k-points) on 4 vCPUs (AMD EPYC), summing to 41 s.", "Together these used 37 vCPU-minutes."]}}